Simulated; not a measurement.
{"series": "Fe clusters on 4H-SiC(0001), with one H on each top Si atom", "what_changes": "the number of atoms", "about": "These values are gathered from the members' own records, and the series may have further members that aren't given here. A pair of members is compared in the methods that have both. The methods disagree on it if two put it in opposite orders, each by more than any stated margin, and it's otherwise too close to tell if one is within that margin. Signs are counted likewise. A percentage is null where the mean size is within the margin. Agreement between methods doesn't show that they're right.", "quantities": [{"quantity": "energy per atom over the bulk metal, in eV", "methods_and_checks": ["Slab DFT in our DFT code, on the lowest flat and heaped clusters that a search with learned potentials and DFT found. Each semilocal method relaxed those, and any hybrid's or VASP's values are single points. A positive binding is a gain. One that breaks or much stretches a bond of the slab counts as reacted, and is used only where no other was found, or where most clusters react. A cluster is heaped if an atom sits on top of others, or stands over 1.2 Å above one and clearly further from the slab, so an upright one counts. Any other is called flat, and can be tilted, puckered or even three-dimensional. Either may be a saddle. This method missed our own marks against measurements. In r²SCAN+rVV10, dimers' binding on metals had a median error of 47% (0.09 eV; always guessing the measured median gives 34%), too strong in 6 of 14, with the right sign in 10 of 11 changes over 0.1 eV. Lone atoms' binding, nearly all on metals, had a median error of 26% (0.53 eV; always guessing the measured median gives 15%), too strong in 21 of 26, with the right sign in 48 of 62 changes over 0.1 eV. Whether the flat cluster of six is the lower gave the observed wetting in 50 of 59 pairs, and wrongly said 'wets' in 9 and 'does not wet' in 0, while guessing that metals alone are wetted gets 50. No nitride, silica or passivated face was among these. The search can miss a form's lowest cluster, and the slab, its mesh or a sheet's cell can be too small. A search of twice the effort from another seed, on 25 random pairs whose surface mostly stays intact, ended over 0.1 eV lower for 8 of 129 structures and as much higher for 1 (by at most 1.2 eV, or 11% of that one's binding against free atoms). It found 6 forms that the first hadn't, and missed 3. With a denser mesh (and a metal one layer thicker) or a wider sheet, the binding per atom of 12 clusters of four against free atoms moved by at most 0.09 eV (2%). Heaped less flat moved by at most 0.11 eV (10% of its mean size), but for one case whose new search missed the lowest heap, by 2.0 eV."], "members": [{"member": "2 atoms", "note": "The surface reacts, and a lower structure may well have been missed.", "r²SCAN+rVV10": 2.55, "PBEsol": 2.2, "rev-vdW-DF2": 2.44}, {"member": "3 atoms", "note": "The surface reacts, and a lower structure may well have been missed.", "r²SCAN+rVV10": 2.26, "PBEsol": 2.03, "rev-vdW-DF2": 2.33}], "agreement": {"margin": 0.04, "all methods": {"on_each_member's_sign": {"agree": 2, "disagree": 0}, "on_each_pair's_order": {"agree": 1, "disagree": 0}}, "PBEsol against r²SCAN+rVV10": {"on_each_member's_sign": {"agree": 2, "disagree": 0}, "on_each_pair's_order": {"agree": 1, "disagree": 0}, "mean_difference": -0.29, "mean_absolute_difference_as_percent_of_the_mean_size": 12.1, "mean_absolute_difference_in_changes_between_members_as_percent_of_their_mean_size": 41.4}, "rev-vdW-DF2 against r²SCAN+rVV10": {"on_each_member's_sign": {"agree": 2, "disagree": 0}, "on_each_pair's_order": {"agree": 1, "disagree": 0}, "mean_difference": -0.02, "mean_absolute_difference_as_percent_of_the_mean_size": 3.7, "mean_absolute_difference_in_changes_between_members_as_percent_of_their_mean_size": 62.1}}}]}